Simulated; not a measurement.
{"reaction": "Si(CH3)3(N(CH3)2) + SiCl2 → CH3N(CH3)Si(CH3)2SiCl2CH3", "what": "Insertion in the gas: SiCl2 inserts into the Si–CH3 bond.", "about": "One reaction of two uncharged molecules in the gas. The first is a precursor for atomic layer or chemical vapour deposition, a fragment of one or the product of its earlier exchanges, and the other a co-reactant, etchant, by-product or radical that it may meet. Such reactions run where doses overlap, and are only analogues of those on a surface. The reaction was listed by rule, so the same pair may react faster in another way, and its molecules may never have been made. Each is taken as a monomer, though some, such as BH3 and many of Al's, dimerise. Formulas show which atoms are joined, and no multiple bonds.", "method": {"program": "PySCF 2.15.1, in Gaussian basis sets with density fitting. Elements beyond Kr have scalar-relativistic core potentials, and lighter ones no relativity.", "search": "The learned potential OrbMol-v2 searched each molecule's shapes, conformers and spins. It sought the path from random guesses with the bonds half made, and by drawing the free molecules together, and followed each saddle down on both sides. Isomers of one complex are taken to interconvert freely.", "structures": "The lowest few forms of each molecule and the lowest path's saddles were relaxed in ωB97X-D3(BJ), in def2-TZVP with def2-SVP on C and H. So were that path's intermediates, and the reactants' complex and the deepest one where the potential binds them by over 34 kJ/mol, in one whole spin. That functional also gave the harmonic vibrations (by finite differences), the dipoles, the Mayer bond orders and the Hirshfeld charges, whose free atoms are spherical, spin-restricted Hartree–Fock ones.", "energies": "Single points on those structures in def2-TZVPD, with no counterpoise correction. ωB97M-V is the main method, and each molecule has the spin that is lowest in it. Open shells are unrestricted, and so is a singlet saddle, pair's complex or molecule with a partly filled d shell, where ωB97X-D3(BJ) finds that lower. Those states were tested for stability only in that functional, from which the others start. The d⁰ molecules of Cr, Ru and Os were tested too, unless a doubt says otherwise, but are taken as open shells only where all four functionals prefer that by 8 kJ/mol or more, since exact exchange favours it. Other singlet molecules are restricted and untested. r²SCAN has no exact exchange, and usually puts barriers too low. Spin–orbit coupling is left out, but for the levels of free O, OH and halogen atoms, which are from separate first-order PBE0 runs in our DFT code.", "thermal_terms": "Ideal gases at 1 bar, of rigid rotors with unscaled harmonic vibrations, each in one conformer. The entropy of modes under about 100 cm⁻¹ is damped by Grimme's formula. All the methods share these terms.", "rates": "Transition-state theory from the free reactants over each saddle, with Eckart's tunnelling. That is in series with their meeting, as hard spheres 5 Å across, and with the products' parting, by detailed balance with such a meeting (or for a single product, with its falling apart at kT/h). They're forward rates, in the limit of high pressure, with any complex in a steady state. An error of 10 kJ/mol changes one eightfold at 300 °C. The shared entropies' error can be tenfold too, and isn't in the spread."}, "known_errors": ["Against measurements on small molecules, ωB97M-V missed three of our five marks. Its reaction enthalpies are off by 7 kJ/mol on average (8%) in 27 cases with no transition metal, which passed, and by 20 (24%) in 14 with one, which missed. Its 16 rates of abstraction are off threefold on average, which passed. Its 12 other rates are off twentyfold, and their changes between like cases by 106%, which missed. The worst are its only two of transition metals: Ti(NMe2)4 with NH3 is ten million times too slow, for no known reason, and Fe(CO)4 with H2, which changes spin, 20,000 times too fast. Its 20 activation energies are off by 7 kJ/mol (42%), which missed. In that order CCSD(T), which lacks that Ti case, is off by 6%, 16%, elevenfold, eightfold and 21%. Four more cases have no calculated rate. Nearly all the rates are of silanes and germanes, and none is of Mo, W, Ru, Rh or Ir, nor of an exchange between centres, a silylation, an addition to an oxo or a transfer of O.", "In 47 random cases with a rate, most of them small, a separate search from other random starts gave one over ten times higher in 1 (2%), by 300,000 times, and over ten times lower in 2.", "DFT refines only the potential's lowest saddle for a stage, unless that fails. "], "molecules": {"Si(CH3)3(N(CH3)2)": {"spin": "singlet", "reacting_bonds": ["Si–C 1.87 Å, order 1.13"], "charges_e": ["Si +0.41"], "dipole_D": 0.31, "symmetry_number": 1}, "SiCl2": {"spin": "singlet", "dipole_D": 0.89, "symmetry_number": 2}, "CH3N(CH3)Si(CH3)2SiCl2CH3": {"spin": "singlet", "reacting_bonds": ["Si–Si 2.33 Å, order 0.87", "Si–C 1.86 Å, order 1.16"], "charges_e": ["Si +0.31", "Si +0.26"], "dipole_D": 2.54, "symmetry_number": 1}}, "the_parted_bond_in_the_product": "Si–C 3.64 Å, order 0.00", "reaction_enthalpy_at_298_K_kJ_mol": {"ωB97M-V": -143.5, "PW6B95-D3(BJ)": -155.2, "PBE0-D3(BJ)": -172.8, "r²SCAN-D4": -169.6, "range": "29.3 kJ/mol, 18% of their mean size", "signs": "agree"}, "of_which_zero_point_kJ_mol": 6.9, "reaction_entropy_at_298_K_J_mol_K": -174.3, "ωB97M-V_reaction_free_energy_at_1_bar_kJ_mol": {"100 °C": -77.6, "200 °C": -59.1, "300 °C": -40.6, "400 °C": -22.3}, "paths": [{"whole_spin": "singlet", "tries": 176, "path": "The lowest found. A lower one may exist.", "stages": [{"saddle_between": "the reactants' complex and the product, by descents on the potential, whose saddle is like this one", "imaginary_mode_cm-1": "324i", "enthalpy_over_the_free_reactants_at_298_K_kJ_mol": {"ωB97M-V": 87.0, "PW6B95-D3(BJ)": 72.2, "PBE0-D3(BJ)": 62.8, "r²SCAN-D4": 63.1, "range": "24.2 kJ/mol, 34% of their mean size", "signs": "agree"}, "of_which_zero_point_kJ_mol": 7.8, "entropy_at_298_K_J_mol_K": -208.3, "parting": ["Si–C 2.24 Å, order 0.47"], "forming": ["Si–Si 2.45 Å, order 0.65", "Si–C 2.12 Å, order 0.69"], "charge_on_the_first_reactants_atoms_e": 0.19, "structure_Å": "C 0.00 0.00 0.00; H -0.57 -0.95 0.10; H -0.73 0.80 -0.21; H 0.66 -0.09 -0.87; N 0.76 0.31 1.20; C -0.11 0.42 2.36; H -0.84 1.23 2.22; H 0.47 0.64 3.27; H -0.68 -0.52 2.54; Si 2.42 -0.14 1.36; C 3.04 0.73 2.88; H 2.46 1.65 3.08; H 4.09 1.00 2.73; H 2.99 0.09 3.77; C 3.19 0.18 -0.31; H 4.23 0.49 -0.16; H 3.21 -0.73 -0.93; H 2.65 0.96 -0.86; C 1.81 -2.27 1.70; H 1.26 -2.27 0.75; H 1.17 -1.96 2.54; H 2.05 -3.32 1.90; Cl 4.10 -2.97 3.63; Si 3.91 -2.04 1.76; Cl 4.26 -3.55 0.36"}], "lowest_complexes_found": [{"what": "the reactants' complex", "enthalpy_over_the_free_reactants_at_298_K_kJ_mol": {"ωB97M-V": -98.2, "PW6B95-D3(BJ)": -100.5, "PBE0-D3(BJ)": -103.9, "r²SCAN-D4": -99.7, "range": "5.7 kJ/mol, 6% of their mean size", "signs": "agree"}, "entropy_at_298_K_J_mol_K": -202.7, "parting": ["Si–C 1.85 Å, order 1.21"], "forming": ["Si–Si 3.12 Å, order 0.05", "Si–C 3.50 Å, order 0.00"], "other_bonds_between_the_two": ["N–Si 2.05 Å, order 0.58"], "charge_on_the_first_reactants_atoms_e": 0.31}]}], "rates": {"°C": [100, 200, 300, 400], "log10_rate_constant_cm3_per_molecule_and_s": {"ωB97M-V": [-29.5, -26.7, -24.9, -23.6], "PW6B95-D3(BJ)": [-27.4, -25.1, -23.6, -22.4], "PBE0-D3(BJ)": [-26.1, -24.1, -22.7, -21.7], "r²SCAN-D4": [-26.1, -24.1, -22.7, -21.7], "range": [3.4, 2.6, 2.2, 1.9]}, "ωB97M-V_log10_chance_per_collision": [-20.0, -17.3, -15.5, -14.2], "ωB97M-V_limited_at_300_°C_by": "a saddle", "ωB97M-V_tunnelling_factor_at_the_highest_saddle": [1.1, 1.0, 1.0, 1.0]}, "doubts": ["A single product has to lose its energy in collisions, so at a reactor's low pressure the rate can be far lower, or the product may fall apart in another way."], "run_times": ["search over shapes, conformers and spins, with the learned potential OrbMol-v2, 2 runs (3 to 22 atoms): 10 to 74 s each on 4 vCPUs (AMD EPYC).", "ωB97X-D3(BJ) relaxations and vibrations, and single points in four functionals, in PySCF (22 atoms): 660 s on 8 vCPUs (AMD EPYC).", "ωB97X-D3(BJ) relaxations and vibrations, and single points in four functionals, in PySCF (3 atoms): 74 s on 4 vCPUs (AMD EPYC).", "search over shapes, conformers and spins, with the learned potential OrbMol-v2 (25 atoms): 78 s on 16 vCPUs (AMD EPYC).", "ωB97X-D3(BJ) relaxations and vibrations, and single points in four functionals, in PySCF (25 atoms): 1,292 s on 16 vCPUs (Intel Xeon).", "search for a reaction's path, with the learned potential OrbMol-v2, 2 runs (25 atoms): 808 to 1,097 s each on 16 vCPUs (AMD EPYC).", "ωB97X-D3(BJ) saddle search and vibrations, and single points in four functionals, in PySCF (25 atoms): 1,324 s on 16 vCPUs (AMD EPYC).", "ωB97X-D3(BJ) relaxation of a complex, its vibrations, and single points in four functionals, in PySCF (25 atoms): 1,392 s on 16 vCPUs (AMD EPYC)."]}